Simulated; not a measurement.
{"formula": "PdIrTe4", "space_group": "P2/m", "property": "Bader charges", "method": {"name": "r²SCAN+rVV10, with Bader's analysis of the density", "program": "our DFT code", "known_error": "In our tests on over 100 crystals, our DFT code's and VASP's mean charges of an element differed by 0.01 e in the median, and by about 0.3 e at most, in perchlorates, where our DFT code's match a calculation with all the electrons."}, "notes": ["A Bader charge is not an oxidation state: in a salt it's usually smaller, and in an alloy it also counts how the atoms share the space.", "Our own script averages the atoms' charges, and gives any maximum of the density on a bond between two like atoms of a non-metal or metalloid to those atoms.", "Electrons between the atoms, as in an electride, count as an atom's unless the density has a maximum there.", "The values leave out spin–orbit coupling."], "values": {"mean_charges_e": {"Pd": -0.18, "Ir": -0.39, "Te": 0.14}, "mean_basin_volumes_Å3": {"Pd": 18.5, "Ir": 20.2, "Te": 27.2}}, "structure": {"cell": {"a": 5.288, "b": 4.011, "c": 6.95, "beta": 91.17}, "sites": [["Pd", "1a", 0, 0, 0], ["Ir", "1f", 0, 0.5, 0.5], ["Te", "2m", 0.2611, 0, 0.3502], ["Te", "2n", 0.2495, 0.5, 0.8333]], "relaxed_in": "r²SCAN+rVV10", "starting_structure": "a guess, made by putting other elements into another crystal's structure, and relaxing or resizing it with learned potentials"}, "ground_state": {"method": "r²SCAN+rVV10", "program": "our DFT code", "energy_above_hull_meV_per_atom": 1, "magnetic_order": "none"}, "run_times": {"this_property": ["Our DFT code, r²SCAN+rVV10 single point with Bader charges (6 atoms, 600 k-points): 11 s on 16 vCPUs (AMD EPYC)."]}}